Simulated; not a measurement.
{"material": "C2/c SnNb₂O₆(100) on R-3m Sr₃V₂O₈(0001)", "family": "junctions of semiconductors and insulators", "design": {"substrate": "Sr3V2O8", "film": "SnNb2O6", "fit": 1}, "method": "One abrupt interface between two stoichiometric slabs in vacuum, at 0 K, with the film strained to the substrate. Indices are on the axes of each space group's standard setting. Each crystal was relaxed beforehand in r²SCAN+rVV10 in VASP. The learned potential PET-MAD ranked its faces and endings, and with D3 chose the arrangement, and but for magnetic metals and some other magnets set the film's thinning and inner displacements and each slab's far face, which DFT holds as they are. r²SCAN+rVV10 in our DFT code (PAW, 480 eV, dipole correction) relaxed up to 6 Å on each side of the interface, and the same atoms of each slab alone, for up to three pairs of endings. The values are those of the pair with the highest work of separation less the cost of its two cuts, which is the potential's less what the bare slabs gain in DFT. Band edges are those of the unstrained bulk crystals in HSE06, plus any spin–orbit shift from r²SCAN in VASP, lined up by the atoms' potentials in each slab's middle, and followed to the interface along any field there.", "check_against_measurements": {"summary": "The valence offsets were compared with published measurements on 103 pairs, whatever face was measured, and the conduction offsets on 40, many of them derived from measured gaps. They were 0.91 and 0.93 eV off (root mean square). Half of the valence offsets were within 0.38 eV, but 19 missed by over 1 eV, and the worst by 3.9 eV. Sorted afterwards, those with a face that is said to be made neutral by a partly filled plane, or with a warning of a field, did no better than predicting no change, and those with a gap of over 6 eV were about 1.2 eV off. The work and the dipole are unchecked. About a fifth of the library was added after this comparison: most of its magnets, ordered alloys and semimetals, every crystal of over 24 atoms, and those with Pr, Nd or a noble gas.", "properties": {"valence offset": {"bar": "missed, with a mean error in a change of 0.92 eV, against a bar of 0.35 and 1.76 for predicting no change", "least_change_taken_as_resolved": "0.95 eV"}, "conduction offset": {"bar": "missed, with a mean error in a change of 0.70 eV, against a bar of 0.35 and 1.42 for predicting no change", "least_change_taken_as_resolved": "0.95 eV"}}}, "known_limit": "Our DFT code often warns that a k-mesh, which is shifted off Γ, lacks the crystal's symmetry. For 107 bulk crystals with that warning, the HSE06 gaps were within 0.1 eV of VASP's. Its effect on the slabs is untested.", "warnings": ["Nothing tests how far the two crystals would react in time, or whether this interface could be grown. Other faces, endings or oxygen contents can give very different values."], "caution": "Some of these results are doubtful; see the notes after them.", "substrate": {"formula": "Sr3V2O8", "space_group": "R-3m", "lattice_lengths_A": [5.579, 5.579, 20.135], "face": "(0001)", "cells_in_the_ending": 1, "outer_planes_before_relaxing": "Sr, O₃ at 0.6 Å, V at 1.2 Å, SrO at 2.5 Å", "on_the_relaxed_bare_face": "each element's outermost atom lies at a depth of 0.0 Å for Sr, 0.3 Å for O and 1.0 Å for V", "hse06_gap_eV": 5.23, "r2scan_rvv10_gap_without_spin_orbit_coupling_eV": 4.06, "spin_orbit_coupling_included": true, "bare_ionisation_energy_eV": 5.34, "bare_electron_affinity_eV": 0.11}, "film": {"formula": "SnNb2O6", "space_group": "C2/c", "lattice_lengths_A": [17.081, 4.876, 5.55], "face": "(100)", "cells_in_the_ending": 1, "outer_planes_before_relaxing": "Sn, O₂ at 1.2 Å, O₂ at 2.4 Å, Nb₂ at 2.9 Å (the cut goes through a plane of Sn₂, and leaves it partly filled, with Sn)", "on_the_relaxed_bare_face": "each element's outermost atom lies at a depth of 0.0 Å for Sn, 0.8 Å for O and 2.4 Å for Nb", "note": "The lattice lengths are the unstrained crystal's, and the bare levels the strained film's.", "hse06_gap_eV": 2.48, "r2scan_rvv10_gap_without_spin_orbit_coupling_eV": 1.91, "spin_orbit_coupling_included": true, "bare_ionisation_energy_eV": 5.53, "bare_electron_affinity_eV": 3.05}, "fit": "2 cells of SnNb₂O₆(100) on 2 of Sr₃V₂O₈(0001), with [001] along [1-210], in 53.9 Å² and 186 atoms; the film is strained by +0.5% and −0.9% in the plane and +0.4% along its normal", "values": {"valence_offset_eV": 1.61, "conduction_offset_eV": -1.14, "work_of_separation_J_per_m2": 0.94, "shortest_distance_across_A": 2.08, "interface_dipole_eV": 1.8, "alignment": "straddling (type I), with the lower conduction edge in SnNb₂O₆ and the higher valence edge in SnNb₂O₆"}, "standard_errors": {}, "definitions": {"valence_offset_eV": "The film's valence edge less the substrate's.", "conduction_offset_eV": "The film's conduction edge less the substrate's.", "work_of_separation_J_per_m2": "The energy to part the interface into two relaxed slabs, with the film still strained.", "shortest_distance_across_A": "The shortest distance between an atom of the substrate and one of the film.", "interface_dipole_eV": "How far joining raises the film's levels against the substrate's, from where a common vacuum level puts them."}, "search": ["the learned potential PET-MAD, with D3's dispersion, relaxed 32 placings, and has a work of separation of 0.97 J/m² for this one", "Sr₃V₂O₈ ends, before relaxing and in one cell of its face, in Sr, O₃ at 0.6 Å, V at 1.2 Å, SrO at 2.5 Å", "SnNb₂O₆ ends, before relaxing and in one cell of its face, in Sn, O₂ at 1.2 Å, O₂ at 2.4 Å, Nb₂ at 2.9 Å (the cut goes through a plane of Sn₂, and leaves it partly filled, with Sn)"], "other_endings": [], "bonding": "shortest distance across 2.08 Å (Sn–O, the film's atom first); contacts within 1.17 times their covalent radii and 0.7 Å of both atoms' shortest: Sn–O 7.4 per nm² at 2.08–2.18 Å, O–Sr 18.6 per nm² at 2.49–2.88 Å", "structure": {"cell_A": [[5.579, 0.0, 0.0], [0.0, 9.663, 0.0], [0.0, 0.0, 60.48]], "symbols": "Sr O O O V O Sr O V O O O Sr Sr O O O V O Sr O V O O O Sr Sr O O O V O Sr O V O O O Sr Sr O O O V O Sr O V O O O Sr Sr O O O V O Sr O V O O O Sr Sr O O O V O Sr O V O O O Sr Sn O O O O Nb Nb O O O O Nb Nb O O O O Sn Sn O O O O Nb Nb O O O O Nb Nb O O O O Sn Sn O O O O Nb Nb O O O O Nb Nb O O O O Sn Sn O O O O Nb Nb O O O O Nb Nb O O O O Sn Sn O O O O Nb Nb O O O O Nb Nb O O O O Sn Sn O O O O Nb Nb O O O O Nb Nb O O O O Sn", "substrate_atoms": 78, "positions_from_the_learned_potential_A": [[5.48, 0.01, 7.89], [4.23, 2.18, 8.31], [1.51, 2.73, 8.51], [5.21, 4.95, 8.13], [2.74, 1.61, 8.9], [2.98, 4.67, 10.17], [5.41, 3.41, 10.3], [2.88, 1.29, 10.57], [2.78, 4.83, 11.84], [1.4, 3.99, 12.38], [4.16, 4.08, 12.51], [5.51, 1.63, 12.34], [2.79, 1.61, 12.98], [0.0, 3.22, 14.4], [1.4, 0.81, 15.0], [4.18, 0.81, 15.0], [2.79, 3.22, 15.0], [2.79, 4.83, 15.59], [5.58, 3.22, 16.81], [2.79, 1.61, 17.05], [2.79, 4.83, 17.28], [5.58, 3.22, 18.51], [4.18, 2.42, 19.1], [1.4, 2.42, 19.1], [2.79, 0.0, 19.1], [2.79, 4.83, 19.69], [2.79, 1.61, 21.12], [1.14, 4.18, 21.61], [3.95, 3.8, 21.93], [0.11, 1.61, 21.63], [5.52, 3.18, 22.3], [3.48, 1.32, 23.56], [0.44, 0.06, 23.71], [0.4, 3.07, 23.92], [3.62, 1.75, 25.17], [2.38, 0.84, 26.03], [5.13, 1.25, 25.89], [3.28, 3.35, 25.51], [4.34, 4.5, 27.61], [2.69, 4.84, 7.89], [1.45, 7.01, 8.31], [4.3, 7.56, 8.51], [2.42, 0.12, 8.13], [5.53, 6.44, 8.9], [0.19, 9.51, 10.17], [2.62, 8.25, 10.3], [0.1, 6.12, 10.57], [5.57, 0.0, 11.84], [4.19, 8.82, 12.38], [1.37, 8.91, 12.51], [2.72, 6.47, 12.34], [5.58, 6.44, 12.98], [2.79, 8.05, 14.4], [4.18, 5.64, 15.0], [1.39, 5.64, 15.0], [5.58, 8.05, 15.0], [5.58, 9.66, 15.59], [2.79, 8.05, 16.81], [5.58, 6.44, 17.05], [5.58, 9.66, 17.28], [2.79, 8.05, 18.51], [1.39, 7.25, 19.1], [4.18, 7.25, 19.1], [0.0, 4.83, 19.1], [5.58, 9.66, 19.69], [0.0, 6.44, 21.12], [4.41, 8.64, 21.92], [1.64, 9.01, 21.61], [2.66, 6.44, 21.62], [2.84, 8.0, 22.29], [4.87, 6.19, 23.51], [2.32, 4.92, 23.73], [2.38, 7.89, 23.91], [4.78, 6.59, 25.13], [3.3, 6.02, 25.89], [0.48, 5.71, 25.91], [5.07, 8.2, 25.51], [4.22, 9.34, 27.64], [3.77, 7.14, 52.59], [2.1, 8.12, 51.8], [4.79, 8.72, 51.69], [0.35, 6.25, 50.63], [3.26, 1.25, 50.73], [1.7, 7.4, 50.16], [4.57, 9.65, 50.14], [3.48, 8.32, 49.23], [0.71, 8.83, 49.26], [1.94, 6.4, 48.26], [4.71, 1.04, 48.21], [3.72, 7.31, 47.37], [0.93, 0.16, 47.35], [5.15, 8.37, 46.9], [2.36, 8.78, 46.9], [3.28, 6.55, 45.69], [0.5, 0.94, 45.69], [4.15, 0.2, 44.44], [1.43, 7.28, 44.47], [2.3, 0.94, 43.21], [5.07, 6.55, 43.21], [0.42, 8.78, 42.0], [3.22, 8.37, 42.0], [1.85, 0.17, 41.54], [4.65, 7.32, 41.55], [3.68, 1.02, 40.69], [0.9, 6.46, 40.69], [2.04, 8.87, 39.64], [4.83, 8.27, 39.64], [3.87, 0.06, 38.79], [1.08, 7.41, 38.78], [5.3, 1.12, 38.33], [2.51, 6.36, 38.32], [3.43, 8.96, 37.12], [0.65, 8.18, 37.12], [4.3, 7.45, 35.87], [1.58, 0.03, 35.89], [2.45, 8.18, 34.64], [5.22, 8.96, 34.64], [0.57, 6.36, 33.43], [3.37, 1.12, 33.43], [2.0, 7.41, 32.97], [4.8, 0.06, 32.98], [3.83, 8.28, 32.13], [1.05, 8.88, 32.11], [2.2, 6.49, 31.06], [4.98, 1.01, 31.04], [3.99, 7.25, 30.25], [1.21, 0.13, 30.19], [5.43, 8.35, 29.75], [2.73, 8.87, 29.73], [3.62, 6.7, 28.53], [0.8, 0.79, 28.5], [1.75, 7.04, 27.05], [3.77, 2.31, 52.59], [2.1, 3.29, 51.8], [4.79, 3.89, 51.69], [0.35, 1.41, 50.63], [3.26, 6.08, 50.73], [1.7, 2.57, 50.16], [4.57, 4.82, 50.14], [3.48, 3.49, 49.23], [0.71, 4.0, 49.26], [1.94, 1.57, 48.26], [4.71, 5.87, 48.21], [3.72, 2.48, 47.37], [0.93, 4.99, 47.35], [5.15, 3.53, 46.9], [2.36, 3.95, 46.9], [3.28, 1.72, 45.69], [0.5, 5.77, 45.69], [4.15, 5.04, 44.44], [1.43, 2.45, 44.47], [2.3, 5.77, 43.21], [5.07, 1.72, 43.21], [0.42, 3.95, 42.0], [3.22, 3.54, 42.0], [1.85, 5.0, 41.54], [4.65, 2.49, 41.55], [3.68, 5.86, 40.69], [0.9, 1.63, 40.69], [2.04, 4.04, 39.64], [4.83, 3.44, 39.64], [3.87, 4.89, 38.79], [1.08, 2.58, 38.78], [5.3, 5.95, 38.33], [2.51, 1.53, 38.32], [3.43, 4.13, 37.12], [0.65, 3.35, 37.12], [4.3, 2.62, 35.87], [1.58, 4.86, 35.89], [2.45, 3.35, 34.64], [5.22, 4.13, 34.64], [0.57, 1.53, 33.43], [3.37, 5.95, 33.43], [2.01, 2.58, 32.97], [4.8, 4.88, 32.98], [3.83, 3.45, 32.13], [1.06, 4.05, 32.13], [2.18, 1.67, 31.02], [5.0, 5.83, 31.06], [3.98, 2.43, 30.21], [1.24, 4.97, 30.19], [5.47, 3.54, 29.75], [2.77, 4.07, 29.73], [3.65, 1.94, 28.5], [0.91, 5.73, 28.53], [1.16, 2.22, 27.01]], "relaxed_positions_A": [[5.48, 0.01, 7.89], [4.23, 2.18, 8.31], [1.51, 2.73, 8.51], [5.21, 4.95, 8.13], [2.74, 1.61, 8.9], [2.98, 4.67, 10.17], [5.41, 3.41, 10.3], [2.88, 1.29, 10.57], [2.78, 4.83, 11.84], [1.4, 3.99, 12.38], [4.16, 4.08, 12.51], [5.51, 1.63, 12.34], [2.79, 1.61, 12.98], [0.0, 3.22, 14.4], [1.4, 0.81, 15.0], [4.18, 0.81, 15.0], [2.79, 3.22, 15.0], [2.79, 4.83, 15.59], [5.58, 3.22, 16.81], [2.79, 1.61, 17.05], [2.79, 4.83, 17.28], [5.58, 3.22, 18.51], [4.18, 2.42, 19.1], [1.4, 2.42, 19.1], [2.79, 0.0, 19.1], [2.79, 4.83, 19.69], [2.79, 1.61, 21.12], [1.14, 4.18, 21.61], [3.95, 3.8, 21.93], [0.12, 1.6, 21.64], [5.52, 3.17, 22.3], [3.47, 1.31, 23.56], [0.45, 0.06, 23.7], [0.4, 3.07, 23.92], [3.62, 1.75, 25.16], [2.39, 0.85, 26.04], [5.13, 1.26, 25.9], [3.28, 3.36, 25.49], [4.34, 4.49, 27.6], [2.69, 4.84, 7.89], [1.45, 7.01, 8.31], [4.3, 7.56, 8.51], [2.42, 0.12, 8.13], [5.53, 6.44, 8.9], [0.19, 9.51, 10.17], [2.62, 8.25, 10.3], [0.1, 6.12, 10.57], [5.57, 0.0, 11.84], [4.19, 8.82, 12.38], [1.37, 8.91, 12.51], [2.72, 6.47, 12.34], [5.58, 6.44, 12.98], [2.79, 8.05, 14.4], [4.18, 5.64, 15.0], [1.39, 5.64, 15.0], [5.58, 8.05, 15.0], [5.58, 9.66, 15.59], [2.79, 8.05, 16.81], [5.58, 6.44, 17.05], [5.58, 9.66, 17.28], [2.79, 8.05, 18.51], [1.39, 7.25, 19.1], [4.18, 7.25, 19.1], [0.0, 4.83, 19.1], [5.58, 9.66, 19.69], [0.0, 6.44, 21.12], [4.4, 8.64, 21.92], [1.64, 9.01, 21.6], [2.66, 6.43, 21.62], [2.84, 8.0, 22.3], [4.88, 6.18, 23.51], [2.31, 4.92, 23.73], [2.37, 7.89, 23.91], [4.78, 6.59, 25.13], [3.3, 6.03, 25.89], [0.48, 5.72, 25.92], [5.05, 8.21, 25.49], [4.23, 9.33, 27.63], [3.79, 7.14, 52.6], [2.11, 8.12, 51.8], [4.8, 8.72, 51.69], [0.36, 6.24, 50.64], [3.27, 1.24, 50.73], [1.71, 7.4, 50.17], [4.58, 9.65, 50.14], [3.5, 8.32, 49.24], [0.72, 8.82, 49.27], [1.95, 6.4, 48.27], [4.72, 1.04, 48.21], [3.73, 7.31, 47.37], [0.94, 0.16, 47.35], [5.16, 8.36, 46.91], [2.37, 8.77, 46.9], [3.29, 6.54, 45.7], [0.51, 0.94, 45.7], [4.16, 0.2, 44.45], [1.44, 7.27, 44.47], [2.31, 0.93, 43.21], [5.08, 6.54, 43.22], [0.43, 8.77, 42.01], [3.23, 8.37, 42.01], [1.86, 0.17, 41.54], [4.66, 7.31, 41.56], [3.69, 1.02, 40.69], [0.91, 6.46, 40.7], [2.05, 8.87, 39.65], [4.84, 8.27, 39.64], [3.89, 0.06, 38.8], [1.09, 7.41, 38.78], [5.31, 1.12, 38.33], [2.52, 6.36, 38.33], [3.44, 8.96, 37.13], [0.66, 8.18, 37.13], [4.31, 7.45, 35.87], [1.59, 0.03, 35.9], [2.46, 8.18, 34.64], [5.23, 8.96, 34.65], [0.58, 6.36, 33.43], [3.38, 1.12, 33.44], [2.02, 7.4, 32.98], [4.82, 0.06, 32.99], [3.84, 8.28, 32.13], [1.06, 8.87, 32.11], [2.2, 6.49, 31.07], [4.99, 1.0, 31.05], [3.99, 7.25, 30.26], [1.22, 0.13, 30.19], [5.44, 8.35, 29.76], [2.73, 8.86, 29.73], [3.62, 6.67, 28.55], [0.79, 0.82, 28.52], [1.75, 7.05, 27.05], [3.79, 2.31, 52.6], [2.11, 3.29, 51.8], [4.8, 3.89, 51.69], [0.36, 1.41, 50.64], [3.27, 6.07, 50.73], [1.71, 2.57, 50.17], [4.58, 4.82, 50.14], [3.5, 3.49, 49.24], [0.72, 3.99, 49.27], [1.95, 1.57, 48.27], [4.72, 5.87, 48.21], [3.73, 2.47, 47.37], [0.94, 4.99, 47.35], [5.16, 3.53, 46.91], [2.37, 3.94, 46.9], [3.29, 1.71, 45.7], [0.51, 5.77, 45.7], [4.16, 5.03, 44.45], [1.44, 2.44, 44.47], [2.31, 5.77, 43.21], [5.08, 1.71, 43.22], [0.43, 3.94, 42.01], [3.23, 3.54, 42.01], [1.86, 5.0, 41.54], [4.66, 2.48, 41.56], [3.69, 5.85, 40.69], [0.91, 1.63, 40.7], [2.05, 4.04, 39.65], [4.84, 3.43, 39.64], [3.89, 4.89, 38.8], [1.09, 2.58, 38.78], [5.31, 5.95, 38.33], [2.52, 1.53, 38.33], [3.44, 4.13, 37.13], [0.66, 3.35, 37.13], [4.31, 2.62, 35.87], [1.59, 4.86, 35.9], [2.46, 3.35, 34.64], [5.23, 4.13, 34.65], [0.58, 1.53, 33.43], [3.38, 5.95, 33.44], [2.02, 2.58, 32.97], [4.81, 4.88, 32.98], [3.83, 3.45, 32.13], [1.06, 4.04, 32.14], [2.19, 1.66, 31.04], [5.0, 5.83, 31.06], [3.99, 2.43, 30.22], [1.23, 4.97, 30.19], [5.47, 3.54, 29.75], [2.76, 4.05, 29.73], [3.64, 1.92, 28.51], [0.9, 5.75, 28.55], [1.16, 2.22, 27.01]], "largest_force_eV_per_A": 0.068}, "notes_on_the_results": {"warnings": ["SnNb₂O₆'s bare levels, and so the dipole, are those of its partly filled plane, and may be far from a real surface's. So may the line-up, where the crystals hardly bond.", "The joined cell has rearranged, moving an atom of Sr in Sr₃V₂O₈ by 2.3 Å, and another search could end elsewhere.", "The crystals have begun to react or mix, and the values include that. These atoms have lost at least half of their shortest bonds to their own crystal, and are bonded to the other: 1 Sn of SnNb₂O₆ (from O to O)."]}, "run_times": ["structure search with the learned potential PET-MAD and D3 (186 atoms): 896 s on 16 vCPUs (AMD EPYC).", "r²SCAN+rVV10 potentials and edges of a bulk crystal in our DFT code, 2 runs (13 to 18 atoms): 11 to 25 s each on 16 vCPUs (AMD EPYC, Intel Xeon).", "HSE06 band edges of a bulk crystal in our DFT code (13 atoms): 22 s on 16 vCPUs (AMD EPYC).", "HSE06 band edges of a bulk crystal in our DFT code (18 atoms): 12 s on 60 vCPUs (AMD EPYC).", "r²SCAN+rVV10 relaxation of a slab in our DFT code, 3 runs (78 to 186 atoms): 128 to 403 s each on 16 vCPUs (Intel Xeon).", "r²SCAN+rVV10 single point of a slab in our DFT code, 3 runs (78 to 186 atoms): 30 to 259 s each on 16 vCPUs (Intel Xeon)."]}